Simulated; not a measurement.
{"reaction": "Ir(acac)(CO)2 + HCl → IrCl(CO)2 + Hacac", "what": "Protolysis in the gas: the Cl of HCl takes the place of acac on Ir, and that leaves with its H.", "abbreviations": {"Hacac": "acetylacetone (enol), C5H8O2", "acac": "acetylacetonate, C5H7O2"}, "about": "One reaction of two uncharged molecules in the gas. The first is a precursor for atomic layer or chemical vapour deposition, a fragment of one or the product of its earlier exchanges, and the other a co-reactant, etchant, by-product or radical that it may meet. Such reactions run where doses overlap, and are only analogues of those on a surface. The reaction was listed by rule, so the same pair may react faster in another way, and its molecules may never have been made. Each is taken as a monomer, though some, such as BH3 and many of Al's, dimerise. Formulas show which atoms are joined, and no multiple bonds.", "method": {"program": "PySCF 2.15.1, in Gaussian basis sets with density fitting. Elements beyond Kr have scalar-relativistic core potentials, and lighter ones no relativity.", "search": "The learned potential OrbMol-v2 searched each molecule's shapes, conformers and spins. It sought the path from random guesses with the bonds half made, and by drawing the free molecules together, and followed each saddle down on both sides. Isomers of one complex are taken to interconvert freely.", "structures": "The lowest few forms of each molecule and the lowest path's saddles were relaxed in ωB97X-D3(BJ), in def2-TZVP with def2-SVP on C and H. So were that path's intermediates, and the reactants' complex and the deepest one where the potential binds them by over 34 kJ/mol, in one whole spin. That functional also gave the harmonic vibrations (by finite differences), the dipoles, the Mayer bond orders and the Hirshfeld charges, whose free atoms are spherical, spin-restricted Hartree–Fock ones.", "energies": "Single points on those structures in def2-TZVPD, with no counterpoise correction. ωB97M-V is the main method, and each molecule has the spin that is lowest in it. Open shells are unrestricted, and so is a singlet saddle, pair's complex or molecule with a partly filled d shell, where ωB97X-D3(BJ) finds that lower. Those states were tested for stability only in that functional, from which the others start. The d⁰ molecules of Cr, Ru and Os were tested too, unless a doubt says otherwise, but are taken as open shells only where all four functionals prefer that by 8 kJ/mol or more, since exact exchange favours it. Other singlet molecules are restricted and untested. r²SCAN has no exact exchange, and usually puts barriers too low. Spin–orbit coupling is left out, but for the levels of free O, OH and halogen atoms, which are from separate first-order PBE0 runs in our DFT code.", "thermal_terms": "Ideal gases at 1 bar, of rigid rotors with unscaled harmonic vibrations, each in one conformer. The entropy of modes under about 100 cm⁻¹ is damped by Grimme's formula. All the methods share these terms.", "rates": "Transition-state theory from the free reactants over each saddle, with Eckart's tunnelling. That is in series with their meeting, as hard spheres 5 Å across, and with the products' parting, by detailed balance with such a meeting (or for a single product, with its falling apart at kT/h). They're forward rates, in the limit of high pressure, with any complex in a steady state. An error of 10 kJ/mol changes one eightfold at 300 °C. The shared entropies' error can be tenfold too, and isn't in the spread."}, "known_errors": ["Against measurements on small molecules, ωB97M-V missed three of our five marks. Its reaction enthalpies are off by 7 kJ/mol on average (8%) in 27 cases with no transition metal, which passed, and by 20 (24%) in 14 with one, which missed. Its 16 rates of abstraction are off threefold on average, which passed. Its 12 other rates are off twentyfold, and their changes between like cases by 106%, which missed. The worst are its only two of transition metals: Ti(NMe2)4 with NH3 is ten million times too slow, for no known reason, and Fe(CO)4 with H2, which changes spin, 20,000 times too fast. Its 20 activation energies are off by 7 kJ/mol (42%), which missed. In that order CCSD(T), which lacks that Ti case, is off by 6%, 16%, elevenfold, eightfold and 21%. Four more cases have no calculated rate. Nearly all the rates are of silanes and germanes, and none is of Mo, W, Ru, Rh or Ir, nor of an exchange between centres, a silylation, an addition to an oxo or a transfer of O.", "In 47 random cases with a rate, most of them small, a separate search from other random starts gave one over ten times higher in 1 (2%), by 300,000 times, and over ten times lower in 2.", "DFT refines only the potential's lowest saddle for a stage, unless that fails. "], "molecules": {"Ir(acac)(CO)2": {"spin": "singlet", "reacting_bonds": ["Ir–O 2.04 Å, order 0.47; summed over that group's 2 donor atoms, 0.94"], "charges_e": ["Ir +0.09"], "dipole_D": 4.24, "symmetry_number": 2}, "HCl": {"spin": "singlet", "reacting_bonds": ["H–Cl 1.28 Å, order 0.99"], "dipole_D": 1.26, "symmetry_number": 1}, "IrCl(CO)2": {"spin": "singlet", "reacting_bonds": ["Ir–Cl 2.23 Å, order 0.98"], "charges_e": ["Ir +0.11"], "dipole_D": 1.59, "symmetry_number": 2}, "Hacac": {"spin": "singlet", "reacting_bonds": ["H–O 1.01 Å, order 0.86"], "dipole_D": 3.23, "symmetry_number": 1}}, "reaction_enthalpy_at_298_K_kJ_mol": {"ωB97M-V": 86.8, "PW6B95-D3(BJ)": 81.1, "PBE0-D3(BJ)": 75.9, "r²SCAN-D4": 81.4, "range": "10.9 kJ/mol, 13% of their mean size", "signs": "agree"}, "of_which_zero_point_kJ_mol": 8.6, "reaction_entropy_at_298_K_J_mol_K": 57.8, "ωB97M-V_reaction_free_energy_at_1_bar_kJ_mol": {"100 °C": 65.0, "200 °C": 59.1, "300 °C": 53.3, "400 °C": 47.6}, "paths": [{"whole_spin": "singlet", "tries": 128, "path": "The lowest found. A lower one may exist.", "stages": [{"saddle_between": "the reactants' complex and the products' complex, by descents on the potential, whose saddle is like this one", "imaginary_mode_cm-1": "448i", "enthalpy_over_the_free_reactants_at_298_K_kJ_mol": {"ωB97M-V": 66.8, "PW6B95-D3(BJ)": 72.1, "PBE0-D3(BJ)": 62.7, "r²SCAN-D4": 59.2, "range": "12.9 kJ/mol, 20% of their mean size", "signs": "agree"}, "of_which_zero_point_kJ_mol": -1.2, "entropy_at_298_K_J_mol_K": -138.0, "parting": ["Ir–O 2.08 Å, order 0.38; summed over that group's 2 donor atoms, 0.59", "H–Cl 1.58 Å, order 0.50"], "forming": ["Ir–Cl 2.72 Å, order 0.34", "H–O 1.16 Å, order 0.46"], "charge_on_the_first_reactants_atoms_e": 0.19, "structure_Å": "Ir 0.00 0.00 0.00; C 1.20 -2.80 -3.15; H 0.61 -2.64 -4.07; H 0.76 -3.63 -2.58; H 2.23 -3.05 -3.45; C 1.17 -1.53 -2.34; O 0.45 -1.54 -1.32; C 1.99 -0.43 -2.80; H 2.72 -0.68 -3.57; C 1.95 0.87 -2.37; C 2.92 1.89 -2.87; H 2.37 2.71 -3.36; H 3.44 2.33 -2.00; H 3.66 1.47 -3.56; O 1.05 1.36 -1.52; C -0.36 1.39 1.16; O -0.57 2.27 1.85; C -0.11 -1.17 1.40; O -0.18 -1.92 2.26; Cl -1.54 0.91 -2.05; H -0.03 1.34 -1.97"}], "lowest_complexes_found": [{"what": "the products' complex", "enthalpy_over_the_free_reactants_at_298_K_kJ_mol": {"ωB97M-V": -42.6, "PW6B95-D3(BJ)": -40.6, "PBE0-D3(BJ)": -46.2, "r²SCAN-D4": -42.8, "range": "5.6 kJ/mol, 13% of their mean size", "signs": "agree"}, "entropy_at_298_K_J_mol_K": -125.5, "parting": ["Ir–O 2.12 Å, order 0.29", "H–Cl 4.03 Å, order 0.00"], "forming": ["Ir–Cl 2.33 Å, order 0.74", "H–O 0.99 Å, order 0.91"], "charge_on_the_first_reactants_atoms_e": 0.16}]}], "rates": {"°C": [100, 200, 300, 400], "log10_rate_constant_cm3_per_molecule_and_s": {"ωB97M-V": [-23.0, -20.9, -19.5, -18.5], "PW6B95-D3(BJ)": [-23.8, -21.5, -20.0, -18.9], "PBE0-D3(BJ)": [-22.4, -20.5, -19.1, -18.2], "r²SCAN-D4": [-22.0, -20.1, -18.8, -17.9], "range": [1.8, 1.4, 1.2, 1.0]}, "ωB97M-V_log10_chance_per_collision": [-13.6, -11.5, -10.2, -9.2], "ωB97M-V_limited_at_300_°C_by": "a saddle", "ωB97M-V_tunnelling_factor_at_the_highest_saddle": [1.0, 1.0, 1.0, 1.0]}, "run_times": ["search over shapes, conformers and spins, with the learned potential OrbMol-v2, 4 runs (2 to 19 atoms): 10 to 107 s each on 4 vCPUs (AMD EPYC).", "ωB97X-D3(BJ) relaxations and vibrations, and single points in four functionals, in PySCF, 2 runs (6 to 19 atoms): 1,615 to 1,696 s each on 16 vCPUs (AMD EPYC).", "ωB97X-D3(BJ) relaxations and vibrations, and single points in four functionals, in PySCF (2 atoms): 8 s on 4 vCPUs (AMD EPYC).", "ωB97X-D3(BJ) relaxations and vibrations, and single points in four functionals, in PySCF (15 atoms): 399 s on 8 vCPUs (AMD EPYC).", "search for a reaction's path, with the learned potential OrbMol-v2, 2 runs (21 atoms): 637 to 674 s each on 16 vCPUs (AMD EPYC).", "ωB97X-D3(BJ) saddle search and vibrations, and single points in four functionals, in PySCF (21 atoms): 1,517 s on 16 vCPUs (AMD EPYC).", "ωB97X-D3(BJ) relaxation of a complex, its vibrations, and single points in four functionals, in PySCF (21 atoms): 2,939 s on 16 vCPUs (Intel Xeon)."]}